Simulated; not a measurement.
{"material": "P-4m2 InGaSb₂(100) [zincblende (110)] on F-43m GaN(110)", "family": "junctions of semiconductors and insulators", "design": {"substrate": "GaN F-43m", "film": "InGaSb2", "fit": 1}, "method": "One abrupt interface between two stoichiometric slabs in vacuum, at 0 K, with the film strained to the substrate. Indices are on the axes of each space group's standard setting. Each crystal was relaxed beforehand in r²SCAN+rVV10 in VASP. The learned potential PET-MAD ranked its faces and endings, and with D3 chose the arrangement, and but for magnetic metals and some other magnets set the film's thinning and inner displacements and each slab's far face, which DFT holds as they are. r²SCAN+rVV10 in our DFT code (PAW, 480 eV, dipole correction) relaxed up to 6 Å on each side of the interface, and the same atoms of each slab alone, for up to three pairs of endings. The values are those of the pair with the highest work of separation less the cost of its two cuts, which is the potential's less what the bare slabs gain in DFT. Band edges are those of the unstrained bulk crystals in HSE06, plus any spin–orbit shift from r²SCAN in VASP, lined up by the atoms' potentials in each slab's middle, and followed to the interface along any field there.", "check_against_measurements": {"summary": "The valence offsets were compared with published measurements on 103 pairs, whatever face was measured, and the conduction offsets on 40, many of them derived from measured gaps. They were 0.91 and 0.93 eV off (root mean square). Half of the valence offsets were within 0.38 eV, but 19 missed by over 1 eV, and the worst by 3.9 eV. Sorted afterwards, those with a face that is said to be made neutral by a partly filled plane, or with a warning of a field, did no better than predicting no change, and those with a gap of over 6 eV were about 1.2 eV off. The work and the dipole are unchecked. About a fifth of the library was added after this comparison: most of its magnets, ordered alloys and semimetals, every crystal of over 24 atoms, and those with Pr, Nd or a noble gas.", "properties": {"valence offset": {"bar": "missed, with a mean error in a change of 0.92 eV, against a bar of 0.35 and 1.76 for predicting no change", "least_change_taken_as_resolved": "0.95 eV"}, "conduction offset": {"bar": "missed, with a mean error in a change of 0.70 eV, against a bar of 0.35 and 1.42 for predicting no change", "least_change_taken_as_resolved": "0.95 eV"}}}, "known_limit": "Our DFT code often warns that a k-mesh, which is shifted off Γ, lacks the crystal's symmetry. For 107 bulk crystals with that warning, the HSE06 gaps were within 0.1 eV of VASP's. Its effect on the slabs is untested.", "warnings": ["Under this face, InGaSb₂'s ordered cell has planes with unlike shares of In and Ga, where a random alloy's are alike. So its bare levels and the values belong to this ordering and ending, and needn't be the alloy's.", "InGaSb₂ is a small ordered cell, which stands for a crystal whose mixed atoms are usually disordered. Its gap and band edges may differ from a random one's by a few tenths of an eV.", "Nothing tests how far the two crystals would react in time, or whether this interface could be grown. Other faces, endings or oxygen contents can give very different values."], "caution": "Some of these results are doubtful; see the notes after them.", "substrate": {"formula": "GaN", "space_group": "F-43m", "lattice_lengths_A": [4.497, 4.497, 4.497], "face": "(110)", "cells_in_the_ending": 1, "outer_planes_before_relaxing": "GaN, GaN at 1.6 Å", "on_the_relaxed_bare_face": "each element's outermost atom lies at a depth of 0.0 Å for N and 0.2 Å for Ga", "hse06_gap_eV": 3.0, "r2scan_rvv10_gap_without_spin_orbit_coupling_eV": 2.14, "spin_orbit_coupling_included": true, "bare_ionisation_energy_eV": 6.67, "bare_electron_affinity_eV": 3.66}, "film": {"formula": "InGaSb2", "space_group": "P-4m2", "lattice_lengths_A": [4.445, 4.445, 6.388], "face": "(100)", "cells_in_the_ending": 1, "outer_planes_before_relaxing": "GaSb, InSb at 2.2 Å", "on_the_relaxed_bare_face": "each element's outermost atom lies at a depth of 0.0 Å for Sb, 0.9 Å for Ga and 2.4 Å for In", "note": "The lattice lengths are the unstrained crystal's, and the bare levels the strained film's.", "hse06_gap_eV": 0.11, "r2scan_rvv10_gap_without_spin_orbit_coupling_eV": 0.06, "spin_orbit_coupling_included": true, "bare_ionisation_energy_eV": 4.6, "bare_electron_affinity_eV": 4.49}, "fit": "1 cell of InGaSb₂(100) on 2 of GaN(110), with [010] along [001], in 28.6 Å² and 68 atoms; the film is strained by +1.2% and −0.5% in the plane and +0.0% along its normal", "values": {"valence_offset_eV": 2.2, "conduction_offset_eV": -0.69, "work_of_separation_J_per_m2": 1.06, "shortest_distance_across_A": 2.03, "interface_dipole_eV": 0.13, "alignment": "straddling (type I), with the lower conduction edge in InGaSb₂ and the higher valence edge in InGaSb₂"}, "standard_errors": {"valence_offset_eV": 0.11, "conduction_offset_eV": 0.11, "interface_dipole_eV": 0.19, "shortest_distance_across_A": 0.11}, "definitions": {"valence_offset_eV": "The film's valence edge less the substrate's.", "conduction_offset_eV": "The film's conduction edge less the substrate's.", "work_of_separation_J_per_m2": "The energy to part the interface into two relaxed slabs, with the film still strained.", "shortest_distance_across_A": "The shortest distance between an atom of the substrate and one of the film.", "interface_dipole_eV": "How far joining raises the film's levels against the substrate's, from where a common vacuum level puts them.", "standard_errors": "Rough allowances for tied endings, a field in a slab, charge in r²SCAN's bands or a semimetal's gap on the k-mesh. They aren't statistical, and leave out the method's own error."}, "search": ["the learned potential PET-MAD, with D3's dispersion, relaxed 32 placings of 2 pairs of endings, and has a work of separation of 1.05 J/m² for this one", "GaN ends, before relaxing and in one cell of its face, in GaN, GaN at 1.6 Å", "InGaSb₂ ends, before relaxing and in one cell of its face, in GaSb, InSb at 2.2 Å", "InGaSb₂'s indices are on its ordered cell's axes, and its (100) is the (110) face of its parent zincblende"], "other_endings": ["in the same DFT with InGaSb₂ ending in InSb, GaSb at 2.2 Å, which ranks 0.00 J/m² behind: valence offset +1.98 eV, conduction offset −0.91 eV, dipole −0.24 eV and work of separation 1.06 J/m², with a bare ionisation energy of 4.45 eV for InGaSb₂ and In–N nearest across (its joined cell's furthest atom, of Ga, moved 0.35 Å)", "another pair of endings ties with the first, in this ranking or in the potential's alone, so its values could have come first"], "bonding": "shortest distance across 2.03 Å (Ga–N, the film's atom first); contacts within 1.17 times their covalent radii and 0.7 Å of both atoms' shortest: Ga–N 3.5 per nm² at 2.03 Å, Sb–Ga 3.5 per nm² at 2.56 Å", "structure": {"cell_A": [[0.0, 4.497, 0.0], [-6.359, 0.0, 0.0], [0.0, 0.0, 53.76]], "symbols": "Ga N Ga N Ga N Ga N Ga N Ga N Ga N Ga N Ga N Ga N Ga N Ga N Ga N Ga N Ga N Ga N Ga N Ga N Ga N Ga N Ga N Ga N Ga N Ga N In Sb Ga Sb In Sb Ga Sb In Sb Ga Sb In Sb Ga Sb In Sb Ga Sb", "substrate_atoms": 48, "positions_from_the_learned_potential_A": [[-1.59, 2.47, 7.23], [-6.36, 3.36, 7.0], [-3.18, 0.02, 8.56], [-1.59, 1.12, 8.6], [-1.59, 2.26, 10.21], [-3.18, 3.38, 10.18], [-3.18, 0.0, 11.78], [-1.59, 1.12, 11.78], [-1.59, 2.25, 13.37], [-3.18, 3.37, 13.37], [-0.0, 0.0, 14.96], [-1.59, 1.12, 14.96], [-1.59, 2.25, 16.55], [-0.0, 3.37, 16.55], [-3.18, 0.0, 18.14], [-1.59, 1.12, 18.14], [-1.59, 2.25, 19.71], [-3.18, 3.36, 19.72], [-3.18, 0.01, 21.27], [-1.59, 1.12, 21.29], [-1.58, 2.25, 22.89], [-3.19, 3.35, 22.89], [-3.13, 0.2, 24.22], [-1.59, 1.15, 24.43], [-4.77, 2.47, 7.23], [-3.18, 3.36, 7.0], [-6.36, 0.02, 8.56], [-4.77, 1.12, 8.6], [-4.77, 2.26, 10.21], [-6.36, 3.38, 10.18], [0.0, 0.0, 11.78], [-4.77, 1.12, 11.78], [-4.77, 2.25, 13.37], [0.0, 3.37, 13.37], [-3.18, 0.0, 14.96], [-4.77, 1.12, 14.96], [-4.77, 2.25, 16.55], [-3.18, 3.37, 16.55], [0.0, 0.0, 18.14], [-4.77, 1.12, 18.14], [-4.77, 2.24, 19.73], [-6.36, 3.37, 19.72], [-0.0, 0.01, 21.3], [-4.77, 1.13, 21.35], [-4.79, 2.27, 22.95], [-6.36, 3.37, 22.88], [-0.09, 0.02, 24.43], [-4.76, 1.07, 24.55], [-2.05, 3.56, 46.01], [-3.5, 1.32, 46.76], [-4.72, 1.32, 44.38], [-6.2, 3.57, 44.32], [-1.6, 3.57, 42.1], [-3.28, 1.32, 42.1], [-4.77, 1.32, 39.88], [-6.24, 3.57, 39.88], [-1.6, 3.57, 37.66], [-3.28, 1.32, 37.66], [-4.77, 1.32, 35.43], [-6.24, 3.57, 35.44], [-1.6, 3.57, 33.21], [-3.28, 1.32, 33.21], [-4.75, 1.32, 30.95], [-6.21, 3.57, 31.04], [-1.66, 3.57, 28.91], [-3.27, 1.33, 28.71], [-4.91, 1.36, 26.54], [-6.24, 3.56, 26.81]], "relaxed_positions_A": [[-1.59, 2.47, 7.23], [-6.36, 3.36, 7.0], [-3.18, 0.02, 8.56], [-1.59, 1.12, 8.6], [-1.59, 2.26, 10.21], [-3.18, 3.38, 10.18], [-3.18, 0.0, 11.78], [-1.59, 1.12, 11.78], [-1.59, 2.25, 13.37], [-3.18, 3.37, 13.37], [0.0, 0.0, 14.96], [-1.59, 1.12, 14.96], [-1.59, 2.25, 16.55], [0.0, 3.37, 16.55], [-3.18, 0.0, 18.14], [-1.59, 1.12, 18.14], [-1.59, 2.25, 19.72], [-3.18, 3.37, 19.72], [-3.18, 0.01, 21.28], [-1.59, 1.12, 21.29], [-1.58, 2.25, 22.9], [-3.19, 3.35, 22.88], [-3.13, 0.18, 24.23], [-1.6, 1.15, 24.44], [-4.77, 2.47, 7.23], [-3.18, 3.36, 7.0], [-6.36, 0.02, 8.56], [-4.77, 1.12, 8.6], [-4.77, 2.26, 10.21], [-6.36, 3.38, 10.18], [0.0, 0.0, 11.78], [-4.77, 1.12, 11.78], [-4.77, 2.25, 13.37], [0.0, 3.37, 13.37], [-3.18, 0.0, 14.96], [-4.77, 1.12, 14.96], [-4.77, 2.25, 16.55], [-3.18, 3.37, 16.55], [0.0, 0.0, 18.14], [-4.77, 1.12, 18.14], [-4.77, 2.24, 19.74], [-6.36, 3.37, 19.72], [-0.0, 0.0, 21.3], [-4.77, 1.13, 21.34], [-4.79, 2.26, 22.96], [-6.36, 3.36, 22.88], [-0.1, 0.01, 24.45], [-4.76, 1.07, 24.56], [-2.03, 3.59, 46.03], [-3.48, 1.34, 46.77], [-4.7, 1.34, 44.39], [-6.18, 3.59, 44.34], [-1.58, 3.59, 42.12], [-3.26, 1.34, 42.12], [-4.75, 1.34, 39.9], [-6.22, 3.59, 39.9], [-1.58, 3.59, 37.67], [-3.26, 1.34, 37.67], [-4.75, 1.34, 35.45], [-6.22, 3.59, 35.45], [-1.58, 3.59, 33.23], [-3.26, 1.34, 33.23], [-4.74, 1.34, 30.97], [-6.2, 3.59, 31.04], [-1.65, 3.6, 28.93], [-3.26, 1.36, 28.73], [-4.89, 1.34, 26.57], [-6.24, 3.54, 26.81]], "largest_force_eV_per_A": 0.04}, "notes_on_the_results": {"warnings": ["r²SCAN inverts InGaSb₂'s bands, at least with spin–orbit coupling, so its shifts are those of its p and s levels at Γ, which were told apart once beforehand. Its edges are less sure for that."]}, "run_times": ["structure search with the learned potential PET-MAD and D3 (68 atoms): 224 s on 16 vCPUs (AMD EPYC).", "r²SCAN+rVV10 potentials and edges of a bulk crystal in our DFT code, 2 runs (2 to 4 atoms): 4 to 6 s each on 16 vCPUs (AMD EPYC).", "HSE06 band edges of a bulk crystal in our DFT code, 2 runs (2 to 4 atoms): 4 to 6 s each on 16 vCPUs (AMD EPYC).", "r²SCAN+rVV10 relaxation of a slab in our DFT code, 5 runs (20 to 68 atoms): 28 to 227 s each on 16 vCPUs (Intel Xeon).", "r²SCAN+rVV10 single point of a slab in our DFT code, 5 runs (20 to 68 atoms): 13 to 86 s each on 16 vCPUs (AMD EPYC)."]}